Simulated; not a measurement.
{"formula": "Fr2Te2Se3", "space_group": "C2/m", "property": "relaxed structure and formation energy", "method": {"name": "r²SCAN+rVV10", "program": "dft", "known_error": "On compounds with a large volume per atom in our tests, it missed measured formation enthalpies by 0.06 eV per atom and volumes by 1.7% on average."}, "notes": ["DFT took every step of the relaxation. No distortion of lower symmetry was looked for, except any that an order of spins or orbitals brings, so the crystal may be unstable against one.", "The values with spin–orbit coupling rest on a further run, with no atom moved. All the others leave it out.", "The hull is built from a list of measured and predicted phases of these elements, in the same method. Most of those were relaxed by a learned potential and then loosely by DFT, which in a few left the potential's cell as it was.", "A label such as Se1 counts that element's sites, in the structure's order.", "Nearly all the compounds of Fr from which the hull is built are copies of like elements' compounds, so a missing competing phase is likelier than usual.", "Francium has no stable isotope, so this crystal is radioactive."], "caution": "Some of these results are doubtful; see the notes after them.", "values": {"formation_energy_eV_per_atom": -0.671, "energy_above_hull_meV_per_atom": 45, "band_gap_eV": 0.0, "states_at_fermi_level_per_eV_per_atom": 0.07, "unenhanced_sommerfeld_coefficient_mJ_per_K2_per_mol_of_atoms": 0.17, "density_g_per_cm3": 5.9, "volume_Å3_per_atom": 37.73, "magnetic_order": "none", "formation_energy_with_spin_orbit_eV_per_atom": -0.673, "band_gap_with_spin_orbit_eV": 0.0, "states_at_fermi_level_with_spin_orbit_per_eV_per_atom": 0.07, "dimensions_of_bonding": 3, "is_polar": false, "nearest_neighbours_Å": {"Te–Se": 2.79, "Fr–Se": 3.66}, "neighbours": {"Fr": "7 Se at 3.66 to 4.15 Å, 5 Te (1 at 3.84, 2 at 4.28 and 2 at 4.32 Å) and 1 Fr at 4.29 Å [2 more Te at 4.90 Å]", "Te": "4 Se (1 at 2.79, 2 at 2.82 and 1 at 2.83 Å) and 5 Fr (1 at 3.84, 2 at 4.28 and 2 at 4.32 Å)", "Se1": "2 Te at 2.79 Å (180° apart) and 4 Fr at 3.66 Å", "Se2": "3 Te (2 at 2.82 and 1 at 2.83 Å) and 5 Fr at 3.74 to 4.15 Å"}, "lowest_mixture_of_other_formulas": [{"formula": "Fr2TeSe4", "space_group": "C2/m", "share_of_atoms": 0.75, "formation_energy_eV_per_atom": -0.738, "structure_is_by_analogy": true}, {"formula": "Fr2Te5", "space_group": "Cmcm", "share_of_atoms": 0.25, "formation_energy_eV_per_atom": -0.648, "structure_is_by_analogy": true}], "energy_above_that_mixture_meV_per_atom": 45}, "structure": {"cell": {"a": 13.769, "b": 5.459, "c": 7.334, "beta": 73.4}, "sites": [["Fr", "4i", 0.3962, 0, 0.7806], ["Te", "4i", 0.146, 0, 0.6472], ["Se", "2a", 0, 0, 0], ["Se", "4i", 0.3114, 0, 0.3129]], "relaxed_in": "r²SCAN+rVV10", "before_relaxation": {"source": "a guess, made by putting other elements into another crystal's structure, with its cell estimated from like compounds, by learned potentials and a fit to DFT's volumes", "space_group": "C2/m", "cell": {"a": 15.73, "b": 4.896, "c": 7.482, "beta": 95.2}, "sites": [["Fr", "4i", 0.3733, 0, 0.7333], ["Te", "4i", 0.1135, 0, 0.7297], ["Se", "2a", 0, 0, 0], ["Se", "4i", 0.313, 0, 0.2209]]}}, "notes_on_the_results": {"notes": ["The states at the Fermi level are averaged over about 0.1 eV. Its bands overlap so little that this average may be what gives it most of them, so they and the Sommerfeld coefficient are only rough.", "The crystal's relaxation moved far from the starting structure.", "Through its 4 Se, Te shares edges with 2 Te, and corners with 3 Te (Te–Se–Te 150 to 180°). That count leaves out Fr.", "Started from a learned potential's guess instead, DFT relaxes the crystal into another form, which isn't clearly lower.", "The formation energy is relative to bcc Fr (a calculated form, as the solid has never been made), trigonal Te and trigonal Se.", "Another structure of this formula, one built by analogy with a form of Cs₂Te₂Se₃, in space group C2/m too but with its atoms arranged differently, lies 18 meV per atom above the crystal.", "No moments survive from a start with parallel spins.", "Any gap is under 0.05 eV, as the valence and conduction bands touch or nearly do. They are at most 0.03 eV apart.", "With spin–orbit coupling any gap is at most 0.03 eV.", "Its bands, in r²SCAN+rVV10, touch or overlap only slightly, and that functional can close a real gap."]}, "run_times": {"relaxation_and_ground_state": ["The learned potential PET-MAD, first guess at the structure, which DFT may not use (7 atoms): 12 s on 4 vCPUs (AMD EPYC).", "r²SCAN+rVV10 single point, 4 runs (7 atoms): from 34 s (135 k-points, light settings) to 1.7 min (36 k-points, spin-polarised) on 4 vCPUs (Intel Xeon), summing to 4.4 min.", "r²SCAN+rVV10 single point, 2 runs (7 atoms, spin-polarised, light settings): 18 s (135 k-points) and 24 s (128 k-points) on 16 vCPUs (Intel Xeon).", "r²SCAN+rVV10 relaxation, 9 runs (7 atoms): from 23 s (72 k-points, 2 steps) to 13 min (144 k-points, spin-polarised, 18 steps) on 16 vCPUs (Intel Xeon), summing to 37 min.", "r²SCAN+rVV10 single point with band energies, 2 runs (7 atoms, 200 k-points): 22 s (bands at 16 k-points) and 33 s (bands at 217 k-points) on 16 vCPUs (Intel Xeon).", "r²SCAN+rVV10 single point with density of states (7 atoms, 100 k-points, 800-point k-mesh for the density of states): 40 s on 16 vCPUs (Intel Xeon).", "r²SCAN+rVV10+SOC single point with density of states (7 atoms, 100 k-points, 800-point k-mesh for the density of states): 5.0 min on 16 vCPUs (Intel Xeon).", "r²SCAN+rVV10+SOC single point with band energies (7 atoms, 100 k-points, bands at 11 k-points): 74 s on 16 vCPUs (Intel Xeon).", "Together these used 12 vCPU-hours."]}}